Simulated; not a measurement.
{"series": "incorporation of an adatom, as the crystal changes (dopant: Si; its sublattice: cation sites; face: (11-20); cover: none)", "what_changes": "the crystal", "about": "These values are gathered from the members' own records, and the series may have further members that aren't given here. A pair of members is compared in the methods that have both. The methods disagree on it if two put it in opposite orders, each by more than any stated margin, and it's otherwise too close to tell if one is within that margin. Signs are counted likewise. A percentage is null where the mean size is within the margin. Agreement between methods doesn't show that they're right.", "quantities": [{"quantity": "the incorporation energy, in eV", "methods_and_checks": ["Plane-wave PAW DFT on slabs in the DFT code, with no zero-point terms. A learned potential proposed the structures, r²SCAN+rVV10 converged them, and any other method is a single point on those. This sort of energy hasn't been checked against measurements. RPBE has no dispersion term, so can put a state that dispersion binds, as it does a large adsorbed molecule, far too high. The methods' agreement is therefore also counted without it."], "members": [{"member": "AlN", "note": "Its own record lists a doubt.", "r²SCAN+rVV10": -0.43, "HSE06-D3(BJ)": -0.51, "rev-vdW-DF2": -0.43, "RPBE": -0.41, "ωB97M-V": -0.42}, {"member": "GaN", "r²SCAN+rVV10": -2.15, "HSE06-D3(BJ)": -2.15, "rev-vdW-DF2": -2.1, "RPBE": -2.05, "ωB97M-V": -2.27}, {"member": "InN", "note": "Its own record lists a doubt.", "r²SCAN+rVV10": -3.18, "HSE06-D3(BJ)": -3.27, "rev-vdW-DF2": -2.97, "RPBE": -2.97}], "agreement": {"margin": 0.03, "all methods but RPBE": {"on_each_member's_sign": {"agree": 3, "disagree": 0}, "on_each_pair's_order": {"agree": 3, "disagree": 0}}, "all methods": {"on_each_member's_sign": {"agree": 3, "disagree": 0}, "on_each_pair's_order": {"agree": 3, "disagree": 0}}, "HSE06-D3(BJ) against r²SCAN+rVV10": {"on_each_member's_sign": {"agree": 3, "disagree": 0}, "on_each_pair's_order": {"agree": 3, "disagree": 0}, "mean_difference": -0.0567, "mean_absolute_difference_as_percent_of_the_mean_size": 3.0, "mean_absolute_difference_in_changes_between_members_as_percent_of_their_mean_size": 3.3}, "rev-vdW-DF2 against r²SCAN+rVV10": {"on_each_member's_sign": {"agree": 3, "disagree": 0}, "on_each_pair's_order": {"agree": 3, "disagree": 0}, "mean_difference": 0.0867, "mean_absolute_difference_as_percent_of_the_mean_size": 4.5, "mean_absolute_difference_in_changes_between_members_as_percent_of_their_mean_size": 7.6}, "ωB97M-V against r²SCAN+rVV10": {"on_each_member's_sign": {"agree": 2, "disagree": 0}, "on_each_pair's_order": {"agree": 1, "disagree": 0}, "mean_difference": -0.055, "mean_absolute_difference_as_percent_of_the_mean_size": 5.0, "mean_absolute_difference_in_changes_between_members_as_percent_of_their_mean_size": 7.6}, "RPBE against r²SCAN+rVV10": {"on_each_member's_sign": {"agree": 3, "disagree": 0}, "on_each_pair's_order": {"agree": 3, "disagree": 0}, "mean_difference": 0.11, "mean_absolute_difference_as_percent_of_the_mean_size": 5.7, "mean_absolute_difference_in_changes_between_members_as_percent_of_their_mean_size": 6.9}}}]}